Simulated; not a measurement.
{"material": "Pm-3m SrTiO₃(100) on Fm-3m PbSe(100)", "family": "junctions of semiconductors and insulators", "design": {"substrate": "PbSe", "film": "SrTiO3", "fit": 1}, "method": "One abrupt interface between two stoichiometric slabs in vacuum, at 0 K, with the film strained to the substrate. Indices are on the axes of each space group's standard setting. Each crystal was relaxed beforehand in r²SCAN+rVV10 in VASP. The learned potential PET-MAD ranked its faces and endings, and with D3 chose the arrangement, and but for magnetic metals and some other magnets set the film's thinning and inner displacements and each slab's far face, which DFT holds as they are. r²SCAN+rVV10 in our DFT code (PAW, 480 eV, dipole correction) relaxed up to 6 Å on each side of the interface, and the same atoms of each slab alone, for up to three pairs of endings. The values are those of the pair with the highest work of separation less the cost of its two cuts, which is the potential's. Band edges are those of the unstrained bulk crystals in HSE06, plus any spin–orbit shift, lined up by the atoms' potentials in each slab's middle, and followed to the interface along any field there. The spin–orbit shifts of PbSe are HSE06's own, on that build. They're how far the whole zone's edges move, against the mean potential, when the coupling is turned on. The spin–orbit shifts of SrTiO₃ are from r²SCAN in VASP.", "check_against_measurements": {"summary": "The valence offsets were compared with published measurements on 103 pairs, whatever face was measured, and the conduction offsets on 40, many of them derived from measured gaps. They were 0.91 and 0.93 eV off (root mean square). Half of the valence offsets were within 0.38 eV, but 19 missed by over 1 eV, and the worst by 3.9 eV. Sorted afterwards, those with a face that is said to be made neutral by a partly filled plane, or with a warning of a field, did no better than predicting no change, and those with a gap of over 6 eV were about 1.2 eV off. The work and the dipole are unchecked. About a fifth of the library was added after this comparison: most of its magnets, ordered alloys and semimetals, every crystal of over 24 atoms, and those with Pr, Nd or a noble gas.", "properties": {"valence offset": {"bar": "missed, with a mean error in a change of 0.92 eV, against a bar of 0.35 and 1.76 for predicting no change", "least_change_taken_as_resolved": "0.95 eV"}, "conduction offset": {"bar": "missed, with a mean error in a change of 0.70 eV, against a bar of 0.35 and 1.42 for predicting no change", "least_change_taken_as_resolved": "0.95 eV"}}}, "known_limit": "Our DFT code often warns that a k-mesh, which is shifted off Γ, lacks the crystal's symmetry. For 107 bulk crystals with that warning, the HSE06 gaps were within 0.1 eV of VASP's. Its effect on the slabs is untested.", "warnings": ["Nothing tests how far the two crystals would react in time, or whether this interface could be grown. Other faces, endings or oxygen contents can give very different values."], "caution": "Some of these results are doubtful; see the notes after them.", "substrate": {"formula": "PbSe", "space_group": "Fm-3m", "lattice_lengths_A": [6.145, 6.145, 6.145], "face": "(100)", "cells_in_the_ending": 1, "outer_planes_before_relaxing": "PbSe, PbSe at 3.1 Å", "on_the_relaxed_bare_face": "each element's outermost atom lies at a depth of 0.0 Å for Se and 0.0 Å for Pb", "hse06_gap_eV": 0.15, "r2scan_rvv10_gap_without_spin_orbit_coupling_eV": 0.57, "spin_orbit_coupling_included": true, "bare_ionisation_energy_eV": 4.46, "bare_electron_affinity_eV": 4.3}, "film": {"formula": "SrTiO3", "space_group": "Pm-3m", "lattice_lengths_A": [3.902, 3.902, 3.902], "face": "(100)", "cells_in_the_ending": 1, "outer_planes_before_relaxing": "TiO₂, SrO at 2.0 Å", "on_the_relaxed_bare_face": "each element's outermost atom lies at a depth of 0.0 Å for O, 0.1 Å for Ti and 1.8 Å for Sr", "note": "The lattice lengths are the unstrained crystal's, and the bare levels the strained film's.", "hse06_gap_eV": 3.34, "r2scan_rvv10_gap_without_spin_orbit_coupling_eV": 2.27, "spin_orbit_coupling_included": true, "bare_ionisation_energy_eV": 7.16, "bare_electron_affinity_eV": 3.82}, "fit": "5 cells of SrTiO₃(100) on 4 of PbSe(100), with [02-1] along [011], in 75.5 Å² and 189 atoms; the film is strained by −0.4% and −0.4% in the plane and +0.5% along its normal", "values": {"valence_offset_eV": -2.69, "conduction_offset_eV": 0.49, "work_of_separation_J_per_m2": 0.56, "shortest_distance_across_A": 2.72, "interface_dipole_eV": 0.01, "alignment": "straddling (type I), with the lower conduction edge in PbSe and the higher valence edge in PbSe"}, "standard_errors": {}, "definitions": {"valence_offset_eV": "The film's valence edge less the substrate's.", "conduction_offset_eV": "The film's conduction edge less the substrate's.", "work_of_separation_J_per_m2": "The energy to part the interface into two relaxed slabs, with the film still strained.", "shortest_distance_across_A": "The shortest distance between an atom of the substrate and one of the film.", "interface_dipole_eV": "How far joining raises the film's levels against the substrate's, from where a common vacuum level puts them."}, "search": ["the learned potential PET-MAD, with D3's dispersion, relaxed 32 placings of 2 pairs of endings, and has a work of separation of 0.63 J/m² for this one", "PbSe ends, before relaxing and in one cell of its face, in PbSe, PbSe at 3.1 Å", "SrTiO₃ ends, before relaxing and in one cell of its face, in TiO₂, SrO at 2.0 Å"], "other_endings": ["in the same DFT with SrTiO₃ ending in SrO, TiO₂ at 2.0 Å, which ranks 0.02 J/m² behind: valence offset −1.45 eV, conduction offset +1.73 eV, dipole −1.33 eV and work of separation 0.54 J/m², with a bare ionisation energy of 4.59 eV for SrTiO₃ and O–Pb nearest across (its joined cell's furthest atom, of Pb, moved 0.38 Å; less sure, for states deep in a bare slab's gap)"], "bonding": "shortest distance across 2.72 Å (O–Pb, the film's atom first); contacts within 1.17 times their covalent radii and 0.7 Å of both atoms' shortest: Ti–Se 2.6 per nm² at 2.82–2.91 Å, Ti–Pb 2.6 per nm² at 3.20–3.31 Å", "structure": {"cell_A": [[8.69, 0.0, 0.0], [0.0, 8.69, 0.0], [0.0, 0.0, 56.0]], "symbols": "Pb Se Pb Se Pb Se Pb Se Pb Se Pb Se Pb Se Pb Se Pb Se Pb Se Pb Se Pb Se Pb Se Pb Se Pb Se Pb Se Pb Se Pb Se Pb Se Pb Se Pb Se Pb Se Pb Se Pb Se Pb Se Pb Se Pb Se Pb Se Pb Se Pb Se Pb Se Pb Se Sr O Ti O O Sr O Ti O O Sr O Ti O O Sr O Ti O O Sr O Ti O O Sr O Ti O O Sr O Ti O O Sr O Ti O O Sr O Ti O O Sr O Ti O O Sr O Ti O O Sr O Ti O O Sr O Ti O O Sr O Ti O O Sr O Ti O O Sr O Ti O O Sr O Ti O O Sr O Ti O O Sr O Ti O O Sr O Ti O O Sr O Ti O O Sr O Ti O O Sr O Ti O O Sr O Ti O O Sr O Ti O O", "substrate_atoms": 64, "positions_from_the_learned_potential_A": [[2.17, 2.17, 7.08], [8.69, 8.68, 7.06], [8.69, 8.69, 9.96], [2.17, 2.17, 9.97], [2.17, 2.17, 13.17], [0.0, 0.0, 13.17], [0.0, 0.0, 16.24], [2.17, 2.17, 16.24], [2.17, 2.17, 19.31], [0.0, 0.0, 19.31], [0.0, 0.0, 22.39], [2.17, 2.17, 22.39], [2.19, 2.15, 25.54], [0.01, 8.66, 25.52], [8.5, 8.69, 28.51], [2.18, 2.24, 28.38], [2.17, 6.52, 7.08], [8.69, 4.34, 7.06], [8.69, 4.34, 9.96], [2.17, 6.51, 9.97], [2.17, 6.52, 13.17], [0.0, 4.35, 13.17], [0.0, 4.35, 16.24], [2.17, 6.52, 16.24], [2.17, 6.52, 19.31], [0.0, 4.35, 19.31], [0.0, 4.35, 22.39], [2.17, 6.52, 22.39], [2.22, 6.49, 25.55], [8.66, 4.36, 25.56], [0.23, 4.32, 28.44], [2.25, 6.36, 28.53], [6.51, 2.17, 7.08], [4.34, 8.68, 7.06], [4.34, 8.69, 9.96], [6.51, 2.17, 9.97], [6.52, 2.17, 13.17], [4.35, 0.0, 13.17], [4.35, 0.0, 16.24], [6.52, 2.17, 16.24], [6.52, 2.17, 19.31], [4.35, 0.0, 19.31], [4.35, 0.0, 22.39], [6.52, 2.17, 22.39], [6.48, 2.14, 25.56], [4.31, 8.67, 25.53], [4.37, 8.67, 28.75], [6.48, 2.09, 28.42], [6.51, 6.52, 7.08], [4.34, 4.34, 7.06], [4.34, 4.34, 9.96], [6.51, 6.51, 9.97], [6.52, 6.52, 13.17], [4.35, 4.35, 13.17], [4.35, 4.35, 16.24], [6.52, 6.52, 16.24], [6.52, 6.52, 19.31], [4.35, 4.35, 19.31], [4.35, 4.35, 22.39], [6.52, 6.52, 22.39], [6.48, 6.55, 25.53], [4.36, 4.34, 25.46], [4.34, 4.28, 28.61], [6.48, 6.67, 28.55], [0.28, 6.53, 48.73], [8.08, 3.92, 48.94], [8.1, 3.93, 47.03], [1.13, 4.79, 46.98], [7.22, 5.66, 46.99], [0.27, 6.53, 44.98], [8.08, 3.92, 45.02], [8.09, 3.92, 43.08], [1.13, 4.79, 43.08], [7.22, 5.66, 43.08], [0.27, 6.53, 41.12], [8.09, 3.92, 41.12], [8.09, 3.92, 39.16], [1.13, 4.79, 39.16], [7.22, 5.66, 39.16], [0.27, 6.53, 37.2], [8.09, 3.92, 37.2], [8.09, 3.94, 35.3], [1.14, 4.79, 35.28], [7.21, 5.65, 35.21], [0.26, 6.56, 33.26], [8.19, 3.87, 33.35], [8.11, 3.95, 31.54], [1.12, 4.74, 31.33], [7.21, 5.61, 31.5], [2.01, 3.06, 48.73], [1.13, 0.44, 48.94], [1.14, 0.45, 47.03], [2.87, 1.31, 46.98], [0.26, 2.18, 46.99], [2.01, 3.06, 44.98], [1.13, 0.44, 45.02], [1.13, 0.45, 43.08], [2.87, 1.32, 43.08], [0.27, 2.19, 43.08], [2.0, 3.05, 41.12], [1.13, 0.45, 41.12], [1.13, 0.45, 39.16], [2.87, 1.32, 39.16], [0.27, 2.19, 39.16], [2.0, 3.05, 37.2], [1.13, 0.45, 37.2], [1.14, 0.47, 35.29], [2.87, 1.3, 35.23], [0.26, 2.17, 35.3], [2.04, 3.1, 33.23], [1.03, 0.48, 33.32], [1.18, 0.56, 31.5], [2.86, 1.26, 31.45], [0.24, 2.15, 31.35], [5.49, 4.8, 48.73], [4.61, 2.18, 48.94], [4.62, 2.19, 47.03], [6.35, 3.05, 46.98], [3.74, 3.92, 46.99], [5.49, 4.79, 44.98], [4.61, 2.18, 45.02], [4.61, 2.19, 43.08], [6.35, 3.05, 43.08], [3.74, 3.92, 43.08], [5.48, 4.79, 41.12], [4.61, 2.19, 41.12], [4.61, 2.19, 39.16], [6.35, 3.05, 39.16], [3.74, 3.92, 39.16], [5.48, 4.79, 37.2], [4.61, 2.19, 37.2], [4.61, 2.21, 35.29], [6.35, 3.04, 35.23], [3.74, 3.9, 35.26], [5.46, 4.85, 33.23], [4.58, 2.17, 33.28], [4.69, 2.23, 31.45], [6.37, 3.02, 31.52], [3.8, 3.84, 31.12], [7.23, 1.32, 48.73], [6.34, 7.4, 48.94], [6.36, 7.4, 47.03], [8.09, 8.27, 46.98], [5.48, 0.44, 46.99], [7.22, 1.32, 44.98], [6.35, 7.4, 45.02], [6.35, 7.4, 43.08], [8.09, 8.27, 43.08], [5.48, 0.45, 43.08], [7.22, 1.32, 41.12], [6.35, 7.4, 41.12], [6.35, 7.4, 39.16], [8.09, 8.27, 39.16], [5.48, 0.45, 39.16], [7.22, 1.32, 37.2], [6.35, 7.4, 37.2], [6.35, 7.42, 35.27], [8.09, 8.24, 35.26], [5.48, 0.44, 35.25], [7.23, 1.31, 33.27], [6.34, 7.48, 33.24], [6.41, 7.4, 31.35], [8.06, 8.24, 31.22], [5.41, 0.39, 31.17], [3.75, 8.27, 48.73], [2.87, 5.66, 48.94], [2.88, 5.67, 47.03], [4.61, 6.53, 46.98], [2.0, 7.4, 46.99], [3.75, 8.27, 44.98], [2.87, 5.66, 45.02], [2.87, 5.66, 43.08], [4.61, 6.53, 43.08], [2.0, 7.4, 43.08], [3.74, 8.27, 41.12], [2.87, 5.66, 41.12], [2.87, 5.66, 39.16], [4.61, 6.53, 39.16], [2.0, 7.4, 39.16], [3.74, 8.27, 37.2], [2.87, 5.66, 37.2], [2.87, 5.68, 35.26], [4.61, 6.52, 35.21], [2.01, 7.39, 35.2], [3.78, 8.28, 33.23], [2.89, 5.54, 33.26], [2.83, 5.78, 31.38], [4.56, 6.49, 31.33], [1.97, 7.39, 31.52]], "relaxed_positions_A": [[2.17, 2.17, 7.08], [8.69, 8.68, 7.06], [8.69, 8.69, 9.96], [2.17, 2.17, 9.97], [2.17, 2.17, 13.17], [0.0, 0.0, 13.17], [0.0, 0.0, 16.24], [2.17, 2.17, 16.24], [2.17, 2.17, 19.31], [0.0, 0.0, 19.31], [0.0, 0.0, 22.39], [2.17, 2.17, 22.39], [2.21, 2.17, 25.5], [0.02, 8.68, 25.53], [8.53, 8.74, 28.47], [2.24, 2.26, 28.37], [2.17, 6.52, 7.08], [8.69, 4.34, 7.06], [8.69, 4.34, 9.96], [2.17, 6.51, 9.97], [2.17, 6.52, 13.17], [0.0, 4.35, 13.17], [0.0, 4.35, 16.24], [2.17, 6.52, 16.24], [2.17, 6.52, 19.31], [0.0, 4.35, 19.31], [0.0, 4.35, 22.39], [2.17, 6.52, 22.39], [2.23, 6.51, 25.49], [8.7, 4.37, 25.57], [0.26, 4.33, 28.44], [2.26, 6.37, 28.54], [6.51, 2.17, 7.08], [4.34, 8.68, 7.06], [4.34, 8.69, 9.96], [6.51, 2.17, 9.97], [6.52, 2.17, 13.17], [4.35, 0.0, 13.17], [4.35, 0.0, 16.24], [6.52, 2.17, 16.24], [6.52, 2.17, 19.31], [4.35, 0.0, 19.31], [4.35, 0.0, 22.39], [6.52, 2.17, 22.39], [6.5, 2.17, 25.51], [4.35, 8.68, 25.53], [4.39, 8.69, 28.62], [6.49, 2.1, 28.4], [6.51, 6.52, 7.08], [4.34, 4.34, 7.06], [4.34, 4.34, 9.96], [6.51, 6.51, 9.97], [6.52, 6.52, 13.17], [4.35, 4.35, 13.17], [4.35, 4.35, 16.24], [6.52, 6.52, 16.24], [6.52, 6.52, 19.31], [4.35, 4.35, 19.31], [4.35, 4.35, 22.39], [6.52, 6.52, 22.39], [6.51, 6.55, 25.48], [4.38, 4.36, 25.48], [4.38, 4.31, 28.53], [6.52, 6.7, 28.57], [0.26, 6.53, 48.72], [8.07, 3.91, 48.92], [8.08, 3.92, 47.01], [1.12, 4.78, 46.97], [7.2, 5.65, 46.97], [0.26, 6.52, 44.96], [8.07, 3.91, 45.0], [8.07, 3.92, 43.06], [1.12, 4.78, 43.06], [7.2, 5.65, 43.06], [0.25, 6.52, 41.1], [8.07, 3.92, 41.1], [8.07, 3.92, 39.14], [1.12, 4.78, 39.14], [7.2, 5.65, 39.14], [0.25, 6.52, 37.18], [8.07, 3.92, 37.18], [8.08, 3.93, 35.26], [1.12, 4.78, 35.27], [7.19, 5.64, 35.2], [0.24, 6.55, 33.21], [8.18, 3.85, 33.32], [8.08, 3.94, 31.5], [1.1, 4.74, 31.32], [7.19, 5.59, 31.5], [2.0, 3.05, 48.72], [1.12, 0.44, 48.92], [1.13, 0.44, 47.01], [2.86, 1.31, 46.97], [0.25, 2.17, 46.97], [2.0, 3.05, 44.96], [1.12, 0.44, 45.0], [1.12, 0.44, 43.06], [2.86, 1.31, 43.06], [0.25, 2.18, 43.06], [1.99, 3.05, 41.1], [1.12, 0.44, 41.1], [1.12, 0.44, 39.14], [2.86, 1.31, 39.14], [0.25, 2.18, 39.14], [1.99, 3.05, 37.18], [1.12, 0.44, 37.18], [1.12, 0.47, 35.26], [2.85, 1.29, 35.23], [0.24, 2.17, 35.3], [2.03, 3.1, 33.18], [1.02, 0.49, 33.3], [1.16, 0.55, 31.47], [2.85, 1.26, 31.44], [0.23, 2.15, 31.31], [5.47, 4.79, 48.72], [4.59, 2.17, 48.92], [4.61, 2.18, 47.01], [6.33, 3.04, 46.97], [3.73, 3.91, 46.97], [5.47, 4.79, 44.96], [4.59, 2.18, 45.0], [4.6, 2.18, 43.06], [6.33, 3.05, 43.06], [3.73, 3.92, 43.06], [5.47, 4.78, 41.1], [4.6, 2.18, 41.1], [4.6, 2.18, 39.14], [6.33, 3.05, 39.14], [3.73, 3.92, 39.14], [5.47, 4.78, 37.18], [4.6, 2.18, 37.18], [4.6, 2.2, 35.26], [6.33, 3.04, 35.22], [3.72, 3.9, 35.25], [5.43, 4.84, 33.18], [4.57, 2.16, 33.26], [4.66, 2.23, 31.43], [6.35, 3.01, 31.52], [3.77, 3.84, 31.15], [7.21, 1.31, 48.72], [6.33, 7.39, 48.92], [6.34, 7.4, 47.01], [8.07, 8.26, 46.97], [5.46, 0.44, 46.97], [7.21, 1.31, 44.96], [6.33, 7.39, 45.0], [6.33, 7.39, 43.06], [8.07, 8.26, 43.06], [5.47, 0.44, 43.06], [7.2, 1.31, 41.1], [6.33, 7.39, 41.1], [6.33, 7.39, 39.14], [8.07, 8.26, 39.14], [5.47, 0.44, 39.14], [7.2, 1.31, 37.18], [6.33, 7.39, 37.18], [6.34, 7.41, 35.22], [8.07, 8.24, 35.25], [5.46, 0.44, 35.24], [7.21, 1.29, 33.22], [6.31, 7.45, 33.24], [6.39, 7.4, 31.3], [8.05, 8.22, 31.26], [5.41, 0.38, 31.18], [3.74, 8.26, 48.72], [2.85, 5.65, 48.92], [2.87, 5.66, 47.01], [4.6, 6.52, 46.97], [1.99, 7.39, 46.97], [3.73, 8.26, 44.96], [2.86, 5.65, 45.0], [2.86, 5.65, 43.06], [4.6, 6.52, 43.06], [1.99, 7.39, 43.06], [3.73, 8.26, 41.1], [2.86, 5.65, 41.1], [2.86, 5.65, 39.14], [4.6, 6.52, 39.14], [1.99, 7.39, 39.14], [3.73, 8.26, 37.18], [2.86, 5.65, 37.18], [2.86, 5.67, 35.22], [4.59, 6.51, 35.22], [1.99, 7.38, 35.19], [3.77, 8.26, 33.19], [2.87, 5.55, 33.25], [2.81, 5.78, 31.33], [4.54, 6.48, 31.32], [1.96, 7.39, 31.52]], "largest_force_eV_per_A": 0.017}, "notes_on_the_results": {"warnings": ["Spin–orbit coupling may close or invert PbSe's gap, so its edges may be out by a few tenths of an eV.", "The comparison with measurements had no search of the whole zone, and took every spin–orbit shift from r²SCAN, so it doesn't test how the edges of PbSe are found here."]}, "run_times": ["structure search with the learned potential PET-MAD and D3 (189 atoms): 348 s on 16 vCPUs (AMD EPYC).", "r²SCAN+rVV10 potentials and edges of a bulk crystal in our DFT code, 2 runs (2 to 5 atoms): 4 s each on 16 vCPUs (AMD EPYC).", "HSE06 band edges of a bulk crystal in our DFT code, 2 runs (2 to 5 atoms): 5 to 6 s each on 16 vCPUs (AMD EPYC, Intel Xeon).", "r²SCAN+rVV10 relaxation of a slab in our DFT code, 5 runs (64 to 189 atoms): 50 to 1,303 s each on 16 vCPUs (AMD EPYC, Intel Xeon).", "r²SCAN+rVV10 single point of a slab in our DFT code, 2 runs (189 atoms): 270 to 297 s each on 60 vCPUs (AMD EPYC).", "r²SCAN+rVV10 single point of a slab in our DFT code, 3 runs (64 to 125 atoms): 47 to 152 s each on 16 vCPUs (AMD EPYC, Intel Xeon).", "HSE06 band edges of PbSe, at listed points and over the zone, in our DFT code (2 atoms): 9 s on 16 vCPUs (Intel Xeon).", "HSE06 band edges of PbSe over the zone, without and with spin–orbit coupling, each started from r²SCAN, in our DFT code (2 atoms): 41 s on 16 vCPUs (Intel Xeon).", "HSE06 band edges of SrTiO₃, at listed points and over the zone, in our DFT code (5 atoms): 12 s on 16 vCPUs (Intel Xeon)."]}